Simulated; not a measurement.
{"property": "how strain changes a point defect's energies", "host": "germanium", "formula": "Ge", "defect": "P on a site of Ge paired with a vacancy of Ge", "symbol": "P_Ge–v_Ge", "method": "Plane-wave PAW DFT, in a supercell of 256 sites with one k-point away from Γ, Gaussian smearing of 0.01 eV and no symmetry, at 0 K and without vibrations, dispersion or spin–orbit coupling. Each charge starts from its own lowest site, structure and spin, which a search of many sites, rebonded shapes and random moves had found in r²SCAN and HSE06, without strain and with an older build. Other low shapes or spins were tried again here, and any that came lower was taken. HSE06 relaxed the atoms to 0.005 eV/Å without strain, and to 0.01 at each strain of the series. DD-r²SCAN and r²SCAN each moved the atoms again, without strain. Each method has its own lattice and elastic constants, and its cutoff's middle is 390 eV in HSE06, 450 eV in DD-r²SCAN and 450 eV in r²SCAN. DD-r²SCAN is a dielectric-dependent global hybrid on r²SCAN, whose 5.8% of exact exchange is the inverse of r²SCAN's optical permittivity. Each relaxed cell was searched for lower electronic states, with an open shell's net spin held. A strained one starts from the unstrained structure and magnetic order, so another form may come lower under strain. Dipoles come from the stress less the perfect supercell's, averaged over the defect's own symmetry. Charged formation energies have Kumagai and Oba's correction, with r²SCAN's static permittivity and its slope in the strain. Their dipoles take the band edge's own slope, in place of the program's estimated offset.", "known_error": "Against measurements, and as a share of their mean size, HSE06 missed the volumes of 12 dopants in Si, Ge, GaAs and diamond by 20% on average, the pressure shifts of 16 levels in Si, Ge, GaAs and InP by 19%, and the traceless dipoles of 6 defects in Si and diamond by 26%, with every clear sign right. Most of those levels' shifts are largely the band's own. No other host was checked, and so no oxide or nitride.", "definitions": "Strain and stress are positive in tension. The conventional cell's a lies along x and its b in the plane of x and y, and tensors are listed as xx, yy, zz, yz, xz and xy. The elastic dipole is minus the formation energy's slope in the strain, with the atoms' chemical potentials fixed. The relaxation volume is that energy's slope in the pressure, where 1 Å³ is 6.24 meV/GPa. It's the crystal's change of volume at a fixed number of sites. An atom's listed neighbours are only its nearest, and may leave out bonds that are over about a tenth longer. So these volumes and the series leave out the new site that a vacancy's atom may take elsewhere, which its formation volume and enthalpy would include. A charged defect's values depend on where its electrons go, and have the Fermi level tied to the valence band's top unless they name the conduction band. Where a strain splits either edge, dipoles and slopes take its mean, while the series takes the highest valence state and the lowest conduction one. Germanium's gap and conduction edge are taken at L, as in the real crystal, though a method can put Γ lower. Under biaxial strain the crystal is a film on the named plane with a free face, and under uniaxial stress a bar along the named direction with free sides, both by linear elasticity. Slopes are for the printed orientation under each equivalent plane or direction. The series takes at each sign the one that lowers the energy most, as if the defect could turn. Each charge is oriented and turned by itself, so the difference of two charges' printed slopes needn't be a level's.", "notes": ["In this host relaxation volumes, and the slopes that follow from them, depend on the supercell's size. In r²SCAN a larger supercell changed 9 of 13 tested states' relaxation volumes in this host by 12 to 36%.", "At the charge -1: Another spin lay close in the search, so the spin is uncertain.", "By the search it can also take the charge -3, at which it wasn't strained."], "host_crystal": {"space_group": "Fd-3m", "a_b_c_Å": {"HSE06": [5.686, 5.686, 5.686], "DD-r²SCAN": [5.667, 5.667, 5.667], "r²SCAN": [5.676, 5.676, 5.676]}, "volume_per_atom_Å3": {"HSE06": 22.98, "DD-r²SCAN": 22.75, "r²SCAN": 22.86}, "bulk_modulus_GPa": {"HSE06": 72, "DD-r²SCAN": 74, "r²SCAN": 72}, "elastic_constants_in_HSE06_GPa": {"C11": 128, "C12": 44, "C44": 68}, "band_gap_eV": {"HSE06": 0.74, "DD-r²SCAN": 0.67, "r²SCAN": 0.43}, "gap_under_pressure_meV_per_GPa": {"HSE06": 50.6, "DD-r²SCAN": 48.3, "r²SCAN": 46.5}, "dipole_to_add_per_unit_charge_for_the_conduction_band_in_HSE06_eV": [3.7, 3.7, 3.7, 0.0, 0.0, 0.0]}, "states": [{"charge": 0, "net_spin_μB": 1, "structure_in_HSE06": {"point_group_within_0.04_Å": "m", "in_words": "One P has 3 Ge at 2.38 to 2.39 Å, and lies on a site of Ge, which in the perfect crystal has 4 neighbours at a mean 2.46 Å. A site of Ge, which in the perfect crystal has 4 neighbours at a mean 2.46 Å, is empty, with 2 Ge at 2.08 to 2.09 Å, 1 Ge at 2.30 Å and 1 P at 2.40 Å from its middle. The host's other largest moves are Ge by 0.44 Å and Ge by 0.44 Å. The largest moments, in μB, are 0.35 on Ge.", "nearest_atoms_Å": ["P -0.69 -0.70 0.69", "Ge -0.39 2.06 -1.84", "Ge 1.84 2.06 0.39", "Ge 2.03 -0.59 -2.03", "Ge 0.57 -2.13 2.12", "Ge -2.12 0.58 2.12", "Ge -2.12 -2.13 -0.57"]}, "Bader_charges_and_volumes_in_HSE06": "P -0.62 e and 27.8 Å³", "elastic_dipole_eV": {"HSE06": [-11.3, -5.3, -11.3, -3.4, -9.1, 3.4], "DD-r²SCAN": [-10.9, -5.3, -10.9, -3.4, -8.7, 3.4], "r²SCAN": [-10.6, -5.9, -10.6, -3.6, -8.3, 3.6]}, "relaxation_volume_Å3": {"HSE06": -20.7, "DD-r²SCAN": -19.6, "r²SCAN": -20.1}, "slopes_of_the_formation_energy": {"meV_per_%_of_biaxial_strain": {"(0 0 1), (1 0 0)": {"HSE06": 88, "DD-r²SCAN": 86, "r²SCAN": 91}, "(0 1 0)": {"HSE06": 190, "DD-r²SCAN": 180, "r²SCAN": 171}}, "meV_per_%_of_strain_under_uniaxial_stress": {"[1 1 0], [0 1 -1]": {"HSE06": 8, "DD-r²SCAN": 7, "r²SCAN": 8}, "[1 -1 0], [0 1 1]": {"HSE06": 77, "DD-r²SCAN": 77, "r²SCAN": 81}, "[1 0 -1]": {"HSE06": 0, "DD-r²SCAN": 0, "r²SCAN": -1}, "[1 0 1]": {"HSE06": 186, "DD-r²SCAN": 177, "r²SCAN": 169}}}}, {"charge": -1, "net_spin_μB": 2, "structure_in_HSE06": {"point_group_within_0.04_Å": "3m", "in_words": "One P has 3 Ge at 2.38 Å, and lies on a site of Ge, which in the perfect crystal has 4 neighbours at a mean 2.46 Å. A site of Ge, which in the perfect crystal has 4 neighbours at a mean 2.46 Å, is empty, with 3 Ge at 2.10 to 2.11 Å and 1 P at 2.38 Å from its middle. The host's other largest moves are Ge by 0.37 Å, Ge by 0.36 Å and Ge by 0.36 Å. The largest moments, in μB, are 0.25 on Ge, 0.25 on Ge and 0.24 on Ge.", "nearest_atoms_Å": ["P -0.69 0.69 0.69", "Ge 1.93 0.46 -1.93", "Ge 1.94 -1.94 0.46", "Ge -0.46 -1.94 -1.94", "Ge 0.57 2.12 2.12", "Ge -2.12 -0.57 2.12", "Ge -2.12 2.12 -0.57"]}, "Bader_charges_and_volumes_in_HSE06": "P -0.61 e and 27.3 Å³", "elastic_dipole_eV": {"HSE06": [-9.2, -9.2, -9.2, 4.0, -4.0, -4.0], "DD-r²SCAN": [-9.0, -9.0, -9.0, 4.0, -4.0, -4.0], "r²SCAN": [-9.0, -9.0, -9.0, 4.0, -4.0, -4.0]}, "relaxation_volume_Å3": {"HSE06": -20.3, "DD-r²SCAN": -19.6, "r²SCAN": -20.1}, "relaxation_volume_with_the_Fermi_level_at_the_conduction_band_Å3": {"HSE06": -28.4, "DD-r²SCAN": -27.3, "r²SCAN": -27.6}, "slopes_of_the_formation_energy": {"meV_per_%_of_biaxial_strain": {"(0 0 1), (0 1 0), (1 0 0)": {"HSE06": 120, "DD-r²SCAN": 117, "r²SCAN": 117}}, "meV_per_%_of_strain_under_uniaxial_stress": {"[1 1 0], [1 0 1], [0 1 -1]": {"HSE06": 100, "DD-r²SCAN": 98, "r²SCAN": 98}, "[1 -1 0], [1 0 -1], [0 1 1]": {"HSE06": 17, "DD-r²SCAN": 17, "r²SCAN": 17}}}}, {"charge": -2, "net_spin_μB": 1, "structure_in_HSE06": {"point_group_within_0.04_Å": "m", "in_words": "One P has 3 Ge at 2.38 Å, and lies on a site of Ge, which in the perfect crystal has 4 neighbours at a mean 2.46 Å. A site of Ge, which in the perfect crystal has 4 neighbours at a mean 2.46 Å, is empty, with 3 Ge at 2.01 to 2.03 Å and 1 P at 2.38 Å from its middle. The host's other largest moves are Ge by 0.46 Å, Ge by 0.46 Å and Ge by 0.45 Å. The largest moments, in μB, are 0.17 on Ge and 0.16 on Ge.", "nearest_atoms_Å": ["P -0.69 0.69 0.69", "Ge 1.85 0.46 -1.86", "Ge 1.81 -1.96 0.41", "Ge -0.41 -1.97 -1.82", "Ge 0.58 2.12 2.10", "Ge -2.11 -0.58 2.11", "Ge -2.10 2.12 -0.58"]}, "Bader_charges_and_volumes_in_HSE06": "P -0.60 e and 26.8 Å³", "elastic_dipole_eV": {"HSE06": [-10.6, -6.8, -10.6, 1.4, -6.0, -1.4], "DD-r²SCAN": [-10.4, -6.6, -10.4, 1.3, -6.0, -1.3], "r²SCAN": [-10.2, -6.7, -10.2, 1.4, -5.8, -1.4]}, "relaxation_volume_Å3": {"HSE06": -20.8, "DD-r²SCAN": -19.9, "r²SCAN": -20.2}, "relaxation_volume_with_the_Fermi_level_at_the_conduction_band_Å3": {"HSE06": -37.0, "DD-r²SCAN": -35.3, "r²SCAN": -35.2}, "slopes_of_the_formation_energy": {"meV_per_%_of_biaxial_strain": {"(0 0 1), (1 0 0)": {"HSE06": 100, "DD-r²SCAN": 98, "r²SCAN": 98}, "(0 1 0)": {"HSE06": 166, "DD-r²SCAN": 162, "r²SCAN": 158}}, "meV_per_%_of_strain_under_uniaxial_stress": {"[1 1 0], [0 1 -1]": {"HSE06": 63, "DD-r²SCAN": 61, "r²SCAN": 62}, "[1 -1 0], [0 1 1]": {"HSE06": 35, "DD-r²SCAN": 35, "r²SCAN": 34}, "[1 0 -1]": {"HSE06": 20, "DD-r²SCAN": 19, "r²SCAN": 18}, "[1 0 1]": {"HSE06": 142, "DD-r²SCAN": 140, "r²SCAN": 137}}}}], "levels": [{"transition": "(0/-1)", "above_the_valence_band_eV": {"HSE06": 0.19, "DD-r²SCAN": 0.14, "r²SCAN": 0.05}, "growth_of_its_distance_from_the_valence_band_meV_per_GPa": {"HSE06": 2, "DD-r²SCAN": 0, "r²SCAN": 0}, "growth_of_its_distance_from_the_conduction_band_meV_per_GPa": {"HSE06": 49, "DD-r²SCAN": 48, "r²SCAN": 46}}, {"transition": "(-1/-2)", "above_the_valence_band_eV": {"HSE06": 0.45, "DD-r²SCAN": 0.41, "r²SCAN": 0.29}, "growth_of_its_distance_from_the_valence_band_meV_per_GPa": {"HSE06": -3, "DD-r²SCAN": -2, "r²SCAN": -1}, "growth_of_its_distance_from_the_conduction_band_meV_per_GPa": {"HSE06": 53, "DD-r²SCAN": 50, "r²SCAN": 47}}], "agreement_of_the_methods": "Each of the defect's volumes and slopes has 3 methods. Of the 21 that aren't close to zero, they agree on every sign, and their range is a median 5% of the largest size.", "series_in_HSE06": {"hydrostatic_pressure": {"volume_change_%": [-1.5, 0.0, 1.5], "pressure_GPa": [1.13, 0.0, -1.04], "band_gap_eV": [0.796, 0.74, 0.686], "charge_0": {"change_in_formation_energy_meV": [-152, 0, 128], "mean_distance_from_P_to_its_3_nearest_Ge_Å": [2.375, 2.383, 2.391], "mean_distance_from_an_empty_site_of_Ge_to_its_neighbours_Å": [2.171, 2.216, 2.262]}, "charge_-1": {"change_in_formation_energy_meV": [-149, 0, 126], "mean_distance_from_P_to_its_3_nearest_Ge_Å": [2.375, 2.383, 2.391], "mean_distance_from_an_empty_site_of_Ge_to_its_neighbours_Å": [2.135, 2.175, 2.218]}, "charge_-2": {"change_in_formation_energy_meV": [-154, 0, 131], "mean_distance_from_P_to_its_3_nearest_Ge_Å": [2.376, 2.384, 2.392], "mean_distance_from_an_empty_site_of_Ge_to_its_neighbours_Å": [2.077, 2.11, 2.142]}, "(0/-1)_above_the_valence_band_eV": [0.188, 0.185, 0.184], "(-1/-2)_above_the_valence_band_eV": [0.442, 0.446, 0.451]}, "biaxial_strain_on_(0 0 1)_unless_another_is_named": {"strain_%": [-2.0, -1.0, 0.0, 1.0, 2.0], "stress_GPa": [-3.05, -1.47, 0.0, 1.36, 2.62], "volume_change_per_unit_strain": 1.3, "band_gap_eV": [0.715, 0.735, 0.74, 0.598, 0.45], "rise_of_the_valence_top_beyond_its_mean_slope_meV": [101, 48, 0, 91, 179], "what_spin–orbit_coupling_would_add_to_that_rise_meV": [1, 0, 0, -35, -54], "charge_0": {"plane": ["(0 1 0)", "(0 1 0)", null, "(0 0 1)", "(0 0 1)"], "change_in_formation_energy_meV": [-487, -217, 0, 67, 100], "mean_distance_from_P_to_its_3_nearest_Ge_Å": [2.371, 2.376, 2.383, 2.391, 2.398], "mean_distance_from_an_empty_site_of_Ge_to_its_neighbours_Å": [2.153, 2.183, 2.216, 2.257, 2.297]}, "charge_-1": {"change_in_formation_energy_meV": [-435, -191, 0, 8, -19], "mean_distance_from_P_to_its_3_nearest_Ge_Å": [2.37, 2.376, 2.383, 2.39, 2.399], "mean_distance_from_an_empty_site_of_Ge_to_its_neighbours_Å": [2.113, 2.142, 2.175, 2.214, 2.255]}, "charge_-2": {"plane": ["(0 1 0)", "(0 1 0)", null, "(0 0 1)", "(0 0 1)"], "change_in_formation_energy_meV": [-611, -282, 0, -104, -234], "mean_distance_from_P_to_its_3_nearest_Ge_Å": [2.369, 2.377, 2.384, 2.391, 2.399], "mean_distance_from_an_empty_site_of_Ge_to_its_neighbours_Å": [2.056, 2.082, 2.11, 2.144, 2.174]}, "(0/-1)_above_the_valence_band_eV": [0.237, 0.211, 0.185, 0.126, 0.066], "(-1/-2)_above_the_valence_band_eV": [0.271, 0.355, 0.446, 0.335, 0.231]}, "uniaxial_stress_along_[1 1 0]_unless_another_is_named": {"strain_%": [-1.0, 0.0, 1.0], "stress_GPa": [-1.42, 0.0, 1.35], "volume_change_per_unit_strain": 0.64, "band_gap_eV": [0.639, 0.74, 0.616], "rise_of_the_valence_top_beyond_its_mean_slope_meV": [68, 0, 44], "what_spin–orbit_coupling_would_add_to_that_rise_meV": [-27, 0, -12], "charge_0": {"direction": ["[1 0 1]", null, "[1 0 -1]"], "change_in_formation_energy_meV": [-200, 0, -8], "mean_distance_from_P_to_its_3_nearest_Ge_Å": [2.377, 2.383, 2.383], "mean_distance_from_an_empty_site_of_Ge_to_its_neighbours_Å": [2.202, 2.216, 2.232]}, "charge_-1": {"direction": ["[1 1 0]", null, "[1 -1 0]"], "change_in_formation_energy_meV": [-179, 0, -34], "mean_distance_from_P_to_its_3_nearest_Ge_Å": [2.377, 2.383, 2.384], "mean_distance_from_an_empty_site_of_Ge_to_its_neighbours_Å": [2.159, 2.175, 2.193]}, "charge_-2": {"direction": ["[1 0 1]", null, "[1 0 -1]"], "change_in_formation_energy_meV": [-290, 0, -75], "mean_distance_from_P_to_its_3_nearest_Ge_Å": [2.378, 2.384, 2.384], "mean_distance_from_an_empty_site_of_Ge_to_its_neighbours_Å": [2.097, 2.11, 2.125]}, "(0/-1)_above_the_valence_band_eV": [0.207, 0.185, 0.16], "(-1/-2)_above_the_valence_band_eV": [0.335, 0.446, 0.405]}}, "run_times": ["r²SCAN relaxation and search for lower states of the perfect supercell, in the DFT code (256 atoms): 252 s on 32 vCPUs (AMD EPYC).", "r²SCAN relaxation, in the DFT code, 4 runs (255 atoms): 473 to 896 s each on 32 vCPUs (AMD EPYC 9755).", "HSE06 relaxation and search for lower states of the perfect supercell, in the DFT code (256 atoms): 84 s on one H200.", "HSE06 relaxation and search for lower states, in the DFT code, 3 runs (255 atoms): 104 to 109 s each on one H100.", "HSE06 relaxations and searches for lower states under strain of the perfect supercell, in the DFT code, 7 runs (256 atoms): 146 to 286 s each on one H200.", "HSE06 relaxations and searches for lower states under strain, in the DFT code, 3 runs (255 atoms): 702 to 787 s each on one H100.", "r²SCAN relaxation, in the DFT code, 2 runs (255 atoms): 459 to 665 s each on 16 vCPUs (AMD EPYC 9755).", "HSE06 relaxation, in the DFT code, 2 runs (255 atoms): 25 to 40 s each on one H100.", "DD-r²SCAN relaxation and search for lower states of the perfect supercell, in the DFT code (256 atoms): 108 s on one H200.", "DD-r²SCAN relaxation and search for lower states, in the DFT code, 3 runs (255 atoms): 133 to 157 s each on one H100.", "r²SCAN relaxation and search for lower states, in the DFT code, 3 runs (255 atoms): 989 to 1,299 s each on 32 vCPUs (AMD EPYC 9755)."]}